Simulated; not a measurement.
{"property": "ideal tensile strength", "host": "VN", "host_structure": "rock-salt", "load": "tension along [1 1 1]", "series": ["Ideal strengths of rock-salt VN", "The ideal strength of rock-salt crystals in tension along [1 1 1]"], "definition": "The crystal is stretched along [1 1 1], which is z, with its atoms and the other five stresses relaxed. The x axis is along [1 -1 0]. The ideal strength is the first peak of the true stress against the engineering strain, along a path that keeps the cell's periodicity and the symmetry that the load leaves. It is an upper bound for a crystal with no defects, and real ones usually fail far below it.", "method": "r²SCAN, PBEsol and RPBE each relaxed the crystal and followed its own path, in VASP 6.6.1 (a patched build), in a cell of 2 atoms with 9,261 k-points and Methfessel–Paxton smearing of 0.2 eV. All values are from plane waves to 600 eV and the PAW datasets V_sv_GW and N_GW_new. Stresses were corrected for the basis's Pulay stress. An optimiser of ours relaxed whatever the load's symmetry leaves free, until what was left should change the stress by about 1% or 0.02 GPa, though a point, even the peak, can be some 6% high where the crystal is about to give way. The highest point was then nudged, within that symmetry, and relaxed again more tightly. A fall of under 2% or 0.12 GPa isn't counted as a peak. The peak is the highest calculated point, so its strain can be off by half a step, and its stress can be about 2% low. The runs had no spin, and at the highest stress a start from parallel moments found no lower state. There is no spin–orbit coupling, zero-point motion or temperature.", "known_errors": "On the cases calculated so far, the main method missed its check against published measurements, most of them taken from abstracts or at second hand: the limit in tension should be at least the strength of the best whiskers, nanowires and sheets, and was 2.4 times that at the median of 31 axes. But it was over 10% below in 5, mostly fcc metals along [1 1 0], whose measurements are themselves doubtful. Over all, the order was right in 84% of the pairs whose measurements differ by over 30%. In a sample of cases, a finer k-mesh with less smearing moved most peaks by under 1%, but several metals' by up to 7%. Where a curve pauses, the mesh can also decide whether that pause counts as the first peak, and so change the value severalfold. Single points in a second code, our DFT code, on the same structures gave most peak stresses within 2%, and all over 1 GPa within 6%. A metal's first slope is less certain than its peak. ", "doubts": ["Some of these results are doubtful; see the notes after them."], "peak_stress_GPa": {"r2SCAN": 114.5, "PBEsol": 114.7, "RPBE": 99.6}, "agreement": "The methods span 15.1 GPa, or 14% of their mean size.", "strain_at_the_peak_percent": {"r2SCAN": 50.0, "PBEsol": 52.5, "RPBE": 50.0}, "how_the_path_ends": {"r2SCAN, PBEsol and RPBE": "The stress passes through a smooth peak."}, "earlier_instability": "Whether a distortion that the path forbids sets in earlier wasn't tested.", "peak_stress_over_modulus_under_this_load_r2SCAN": 0.294, "unstrained_crystal": {"space_group": "Fm-3m (225)", "conventional_cell_to_which_the_indices_refer": {"r2SCAN": {"a_ang": 4.099}, "PBEsol": {"a_ang": 4.073}, "RPBE": {"a_ang": 4.141}}, "modulus_under_this_load_from_the_elastic_constants_r2SCAN_GPa": 389, "the_same_from_a_parabola_through_the_path's_first_three_points_r2SCAN_GPa": 392, "structure_r2SCAN": {"cell_ang": [[-1.449, -0.837, 2.367], [1.449, -0.837, 2.367], [0.0, 1.674, 2.367]], "atoms_ang": ["V 0.000 0.000 0.000", "N 0.000 0.000 3.550"]}}, "path_r2SCAN": {"columns": ["strain_percent", "stress_GPa", "energy_meV_per_atom", "volume_change_percent", "strain_along_x_percent", "strain_along_y_percent", "the_V–N_bond_that_stretches_most_ang"], "rows": ["0.0 | 0.01 | 0.0 | 0.0 | 0.0 | 0.0 | 2.05", "1.0 | 3.84 | 1.0 | 0.4 | -0.3 | -0.3 | 2.052", "2.5 | 9.26 | 6.3 | 0.9 | -0.8 | -0.8 | 2.057", "5.0 | 17.4 | 23.8 | 1.8 | -1.5 | -1.5 | 2.064", "7.5 | 24.3 | 50.8 | 2.6 | -2.3 | -2.3 | 2.071", "10.0 | 30.2 | 85.4 | 3.2 | -3.1 | -3.1 | 2.079", "12.5 | 36.5 | 126.8 | 3.9 | -3.9 | -3.9 | 2.088", "15.0 | 43.8 | 176.2 | 4.6 | -4.6 | -4.6 | 2.098", "17.5 | 51.9 | 234.3 | 5.6 | -5.2 | -5.2 | 2.11", "20.0 | 60.3 | 301.6 | 6.7 | -5.7 | -5.7 | 2.123", "22.5 | 68.5 | 378.1 | 7.9 | -6.1 | -6.1 | 2.137", "25.0 | 76.1 | 463.3 | 9.1 | -6.6 | -6.6 | 2.152", "27.5 | 82.8 | 556.1 | 10.3 | -7.0 | -7.0 | 2.168", "30.0 | 88.6 | 655.3 | 11.5 | -7.4 | -7.4 | 2.184", "32.5 | 94.4 | 760.4 | 12.6 | -7.8 | -7.8 | 2.2", "35.0 | 99.9 | 871.3 | 14.2 | -8.0 | -8.0 | 2.219", "37.5 | 104.8 | 987.5 | 15.9 | -8.2 | -8.2 | 2.238", "40.0 | 108.9 | 1108.4 | 17.4 | -8.4 | -8.4 | 2.257", "42.5 | 111.9 | 1232.8 | 19.1 | -8.6 | -8.6 | 2.277", "45.0 | 113.4 | 1359.0 | 20.5 | -8.8 | -8.8 | 2.296", "47.5 | 114.3 | 1485.8 | 21.7 | -9.2 | -9.2 | 2.315", "50.0 | 114.5 | 1612.5 | 23.2 | -9.4 | -9.4 | 2.335", "52.5 | 114.3 | 1738.6 | 24.7 | -9.6 | -9.6 | 2.355", "55.0 | 113.7 | 1863.7 | 26.2 | -9.8 | -9.8 | 2.376", "57.5 | 112.1 | 1987.0 | 27.6 | -10.0 | -10.0 | 2.397"]}, "path_PBEsol_strain_percent_and_stress_GPa": "0.0 0.01; 1.0 3.7; 2.5 8.87; 5.0 16.6; 7.5 23.0; 10.0 28.0; 12.5 33.4; 15.0 40.4; 17.5 48.3; 20.0 56.6; 22.5 64.8; 25.0 72.4; 27.5 79.3; 30.0 85.4; 32.5 91.6; 35.0 97.4; 37.5 102.7; 40.0 107.2; 42.5 110.4; 45.0 112.4; 47.5 113.7; 50.0 114.5; 52.5 114.7; 55.0 114.0; 57.5 112.0", "path_RPBE_strain_percent_and_stress_GPa": "0.0 0.0; 1.0 3.36; 2.5 8.1; 5.0 15.3; 7.5 21.2; 10.0 26.0; 12.5 31.3; 15.0 37.8; 17.5 44.9; 20.0 52.3; 22.5 59.6; 25.0 66.3; 27.5 72.3; 30.0 77.6; 32.5 82.6; 35.0 87.3; 37.5 91.4; 40.0 94.9; 42.5 97.3; 45.0 98.7; 47.5 99.4; 50.0 99.6; 52.5 99.4; 55.0 98.6; 57.5 97.0", "at_the_highest_stress_r2SCAN": {"space_group": "R-3m (166)", "stresses_xx_yy_zz_yz_xz_xy_GPa_tension_positive": [-0.03, -0.03, 114.5, 0.0, 0.0, 0.0], "bonds_in_the_cell_with_their_lengths_unstrained_and_here_ang": ["6 V–N: 2.05 to 2.33"], "structure": {"cell_ang": [[-1.314, -0.758, 3.55], [1.314, -0.758, 3.55], [0.0, 1.517, 3.55]], "atoms_ang": ["V 0.000 0.000 0.000", "N 0.000 0.000 5.325"]}}, "notes_on_the_results": {"doubts": ["In r²SCAN this structure is unstable, or nearly so, even with no load: its lowest phonon is 8.68i THz at q = (1, 0, 0), and its stiffness's least eigenvalue 149 GPa. So the values are those of a crystal that may distort only as far as its cell and symmetry allow.", "The peak is far out, so a distortion that the path forbids may well set in much earlier."]}, "run_times": ["r²SCAN relaxation of the crystal, in VASP (2 atoms): 240 s on 16 vCPUs (AMD EPYC).", "r²SCAN relaxations along the path, in VASP (2 atoms): 979 s on 16 vCPUs (AMD EPYC).", "r²SCAN single point at the peak, and a trial of moments, in VASP (2 atoms): 763 s on 16 vCPUs (AMD EPYC).", "r²SCAN phonons and stiffness of the unstrained crystal, in VASP (32 atoms): 2,431 s on 32 vCPUs (AMD EPYC).", "PBEsol relaxation of the crystal, in VASP (2 atoms): 30 s on 16 vCPUs (AMD EPYC).", "PBEsol relaxations along the path, in VASP (2 atoms): 467 s on 16 vCPUs (AMD EPYC).", "RPBE relaxation of the crystal, in VASP (2 atoms): 35 s on 16 vCPUs (Intel Xeon).", "RPBE relaxations along the path, in VASP (2 atoms): 587 s on 16 vCPUs (Intel Xeon)."]}